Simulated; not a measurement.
{"material": "Pmn2₁ Cu₂CdGeS₄(010) on P-3m1 CaZn₂As₂(10-11)", "family": "junctions of semiconductors and insulators", "design": {"substrate": "CaZn2As2", "film": "Cu2CdGeS4", "fit": 1}, "method": "One abrupt interface between two stoichiometric slabs in vacuum, at 0 K, with the film strained to the substrate. Indices are on the axes of each space group's standard setting. Each crystal was relaxed beforehand in r²SCAN+rVV10 in VASP. The learned potential PET-MAD ranked its faces and endings, and with D3 chose the arrangement, and but for magnetic metals and some other magnets set the film's thinning and inner displacements and each slab's far face, which DFT holds as they are. r²SCAN+rVV10 in our DFT code (PAW, 480 eV, dipole correction) relaxed up to 6 Å on each side of the interface, and the same atoms of each slab alone, for up to three pairs of endings. The values are those of the pair with the highest work of separation less the cost of its two cuts, which is the potential's less what the bare slabs gain in DFT. Band edges are those of the unstrained bulk crystals in HSE06, plus any spin–orbit shift from r²SCAN in VASP, lined up by the atoms' potentials in each slab's middle, and followed to the interface along any field there.", "check_against_measurements": {"summary": "The valence offsets were compared with published measurements on 103 pairs, whatever face was measured, and the conduction offsets on 40, many of them derived from measured gaps. They were 0.91 and 0.93 eV off (root mean square). Half of the valence offsets were within 0.38 eV, but 19 missed by over 1 eV, and the worst by 3.9 eV. Sorted afterwards, those with a face that is said to be made neutral by a partly filled plane, or with a warning of a field, did no better than predicting no change, and those with a gap of over 6 eV were about 1.2 eV off. The work and the dipole are unchecked. About a fifth of the library was added after this comparison: most of its magnets, ordered alloys and semimetals, every crystal of over 24 atoms, and those with Pr, Nd or a noble gas.", "properties": {"valence offset": {"bar": "missed, with a mean error in a change of 0.92 eV, against a bar of 0.35 and 1.76 for predicting no change", "least_change_taken_as_resolved": "0.95 eV"}, "conduction offset": {"bar": "missed, with a mean error in a change of 0.70 eV, against a bar of 0.35 and 1.42 for predicting no change", "least_change_taken_as_resolved": "0.95 eV"}}}, "warnings": ["Nothing tests how far the two crystals would react in time, or whether this interface could be grown. Other faces, endings or oxygen contents can give very different values."], "caution": "Some of these results are doubtful; see the notes after them.", "substrate": {"formula": "CaZn2As2", "space_group": "P-3m1", "lattice_lengths_A": [4.134, 4.134, 6.963], "face": "(10-11)", "cells_in_the_ending": 1, "outer_planes_before_relaxing": "Zn, CaAs at 0.8 Å, As at 1.2 Å, Zn at 1.9 Å", "on_the_relaxed_bare_face": "each element's outermost atom lies at a depth of 0.0 Å for Zn, 0.1 Å for As and 0.4 Å for Ca", "hse06_gap_eV": 1.21, "r2scan_rvv10_gap_without_spin_orbit_coupling_eV": 0.89, "spin_orbit_coupling_included": true, "bare_ionisation_energy_eV": 3.99, "bare_electron_affinity_eV": 2.78}, "film": {"formula": "Cu2CdGeS4", "space_group": "Pmn2_1", "lattice_lengths_A": [7.665, 6.509, 6.278], "face": "(010)", "cells_in_the_ending": 1, "outer_planes_before_relaxing": "Cu₂S₂, GeS at 1.0 Å, CdS at 1.2 Å", "on_the_relaxed_bare_face": "each element's outermost atom lies at a depth of 0.0 Å for S, 0.7 Å for Cu, 1.1 Å for Ge and 1.2 Å for Cd", "note": "The lattice lengths are the unstrained crystal's, and the bare levels the strained film's.", "hse06_gap_eV": 1.7, "r2scan_rvv10_gap_without_spin_orbit_coupling_eV": 0.82, "spin_orbit_coupling_included": true, "bare_ionisation_energy_eV": 5.86, "bare_electron_affinity_eV": 4.16}, "fit": "2 cells of Cu₂CdGeS₄(010) on 3 of CaZn₂As₂(10-11), with [10-1] along [1-10-1], in 97.1 Å² and 233 atoms; the film is strained by +2.1% and −1.2% in the plane and −0.6% along its normal", "values": {"valence_offset_eV": -1.68, "conduction_offset_eV": -1.19, "work_of_separation_J_per_m2": 0.46, "shortest_distance_across_A": 2.52, "interface_dipole_eV": 0.19, "alignment": "staggered (type II), with the lower conduction edge in Cu₂CdGeS₄ and the higher valence edge in CaZn₂As₂"}, "standard_errors": {"valence_offset_eV": 0.2, "conduction_offset_eV": 0.2, "interface_dipole_eV": 0.2}, "definitions": {"valence_offset_eV": "The film's valence edge less the substrate's.", "conduction_offset_eV": "The film's conduction edge less the substrate's.", "work_of_separation_J_per_m2": "The energy to part the interface into two relaxed slabs, with the film still strained.", "shortest_distance_across_A": "The shortest distance between an atom of the substrate and one of the film.", "interface_dipole_eV": "How far joining raises the film's levels against the substrate's, from where a common vacuum level puts them.", "standard_errors": "Rough allowances for tied endings, a field in a slab, charge in r²SCAN's bands or a semimetal's gap on the k-mesh. They aren't statistical, and leave out the method's own error."}, "search": ["the learned potential PET-MAD, with D3's dispersion, relaxed 32 placings, and has a work of separation of 0.57 J/m² for this one", "CaZn₂As₂ ends, before relaxing and in one cell of its face, in Zn, CaAs at 0.8 Å, As at 1.2 Å, Zn at 1.9 Å", "Cu₂CdGeS₄ ends, before relaxing and in one cell of its face, in Cu₂S₂, GeS at 1.0 Å, CdS at 1.2 Å"], "other_endings": [], "bonding": "shortest distance across 2.52 Å (Cu–As, the film's atom first); contacts within 1.17 times their covalent radii and 0.7 Å of both atoms' shortest: Cu–As 1.0 per nm² at 2.52 Å, S–Zn 2.1 per nm² at 2.54–2.56 Å, Cu–Zn 2.1 per nm² at 2.62–2.83 Å, S–Ca 2.1 per nm² at 2.95–3.00 Å", "structure": {"cell_A": [[-6.2, -7.829, 0.0], [6.2, -7.829, 0.0], [0.0, 0.0, 60.48]], "symbols": "Zn As Ca As Zn Zn As Ca As Zn Zn As Ca As Zn Zn As Ca As Zn Zn As Ca As Zn Zn As Ca As Zn Zn As Ca As Zn Zn As Ca As Zn Zn As Ca As Zn Zn As Ca As Zn Zn As Ca As Zn Zn As Ca As Zn Zn As Ca As Zn Zn As Ca As Zn Zn As Ca As Zn Zn As Ca As Zn Zn As Ca As Zn Zn As Ca As Zn Zn As Ca As Zn Zn As Ca As Zn Zn As Ca As Zn S S Cu Cu S Ge Cd S S Cd Ge S Cu Cu S S S S Cu Cu S Ge Cd S S Cd Ge S Cu Cu S S S S Cu Cu S Ge Cd S S Cd Ge S Cu Cu S S S S Cu Cu S Ge Cd S S Cd Ge S Cu Cu S S S S Cu Cu S Ge Cd S S Cd Ge S Cu Cu S S S S Cu Cu S Ge Cd S S Cd Ge S Cu Cu S S S S Cu Cu S Ge Cd S S Cd Ge S Cu Cu S S S S Cu Cu S Ge Cd S S Cd Ge S Cu Cu S S", "substrate_atoms": 105, "positions_from_the_learned_potential_A": [[-2.07, -5.39, 7.12], [-0.0, -4.12, 7.24], [4.12, -9.84, 7.56], [-2.08, -7.73, 7.69], [-0.01, -6.6, 8.59], [0.0, -3.77, 9.74], [4.13, -10.34, 10.47], [-0.0, -0.36, 10.71], [-0.0, -6.04, 11.0], [-2.07, -4.8, 11.66], [4.13, -9.93, 12.95], [0.0, -0.87, 13.66], [0.0, -6.55, 13.9], [-2.07, -4.4, 14.13], [0.0, -3.17, 14.84], [-0.0, -0.46, 16.14], [0.0, -7.06, 16.84], [-2.07, -4.91, 17.08], [-0.0, -2.76, 17.32], [4.13, -9.36, 18.03], [-0.0, -6.65, 19.32], [-2.07, -5.42, 20.03], [0.0, -3.27, 20.26], [4.13, -8.95, 20.5], [-2.07, -7.72, 21.21], [-2.07, -5.02, 22.5], [-0.01, -3.77, 23.13], [4.13, -9.45, 23.47], [-2.06, -7.33, 23.66], [-0.01, -6.07, 24.36], [0.01, -3.26, 25.56], [4.14, -9.93, 26.44], [-2.05, -7.83, 26.65], [-0.0, -5.68, 26.81], [-2.05, -4.43, 27.12], [2.06, -5.39, 7.12], [-2.07, -11.95, 7.24], [-4.14, -9.84, 7.56], [2.06, -7.73, 7.69], [4.13, -6.6, 8.59], [-2.07, -11.6, 9.74], [-4.14, -10.34, 10.47], [-2.07, -8.19, 10.71], [4.13, -6.04, 11.0], [2.07, -4.8, 11.66], [-4.13, -9.93, 12.95], [-2.07, -8.7, 13.66], [4.13, -6.55, 13.9], [2.07, -4.4, 14.13], [-2.07, -11.0, 14.84], [-2.07, -8.29, 16.14], [4.13, -7.06, 16.84], [2.07, -4.91, 17.08], [-2.07, -10.59, 17.32], [-4.13, -9.36, 18.03], [4.13, -6.65, 19.32], [2.07, -5.42, 20.03], [-2.07, -11.1, 20.26], [-4.13, -8.95, 20.5], [2.07, -7.72, 21.21], [2.07, -5.02, 22.5], [-2.07, -11.62, 23.15], [-4.14, -9.45, 23.43], [2.09, -7.29, 23.73], [4.13, -5.99, 24.5], [-2.06, -11.11, 25.59], [-4.11, -9.9, 26.3], [2.04, -7.85, 26.75], [4.15, -5.6, 27.13], [1.97, -4.29, 27.26], [-0.0, -13.22, 7.12], [2.06, -11.95, 7.24], [-0.01, -9.84, 7.56], [-0.01, -15.56, 7.69], [-4.14, -6.6, 8.59], [2.07, -11.6, 9.74], [-0.0, -10.34, 10.47], [2.06, -8.19, 10.71], [-4.14, -6.04, 11.0], [0.0, -12.63, 11.66], [-0.0, -9.93, 12.95], [2.07, -8.7, 13.66], [-4.13, -6.55, 13.9], [-0.0, -12.23, 14.13], [2.07, -11.0, 14.84], [2.07, -8.29, 16.14], [-4.13, -7.06, 16.84], [0.0, -12.74, 17.08], [2.07, -10.59, 17.32], [0.0, -9.36, 18.03], [-4.13, -6.65, 19.32], [0.0, -13.25, 20.03], [2.07, -11.1, 20.26], [-0.0, -8.95, 20.5], [0.0, -15.55, 21.21], [-0.0, -12.85, 22.5], [2.07, -11.6, 23.13], [0.01, -9.46, 23.45], [-0.03, -15.11, 23.73], [-4.12, -6.08, 24.35], [2.06, -11.11, 25.57], [-0.01, -9.92, 26.35], [-6.17, -7.85, 26.77], [-4.11, -5.69, 26.79], [0.09, -12.15, 27.35], [4.33, -7.82, 53.36], [-1.87, -4.24, 53.36], [-5.99, -7.96, 52.62], [0.2, -4.1, 52.61], [1.32, -13.86, 52.51], [3.56, -6.03, 52.28], [3.63, -9.94, 52.14], [1.06, -2.12, 52.06], [4.11, -6.02, 50.08], [0.46, -13.86, 50.07], [0.44, -2.11, 49.89], [4.42, -9.94, 49.71], [3.56, -7.95, 48.99], [-2.64, -4.1, 48.99], [-4.92, -8.15, 48.86], [1.28, -3.91, 48.86], [4.38, -7.82, 46.85], [-1.82, -4.24, 46.85], [-5.75, -8.0, 46.72], [0.45, -4.05, 46.72], [1.34, -13.86, 45.97], [3.57, -6.03, 45.78], [3.58, -9.94, 45.66], [1.04, -2.11, 45.63], [4.14, -6.03, 43.61], [0.48, -13.86, 43.58], [0.47, -2.11, 43.46], [4.44, -9.94, 43.27], [3.55, -7.96, 42.52], [-2.65, -4.09, 42.52], [-4.92, -8.15, 42.39], [1.28, -3.91, 42.39], [4.38, -7.82, 40.38], [-1.82, -4.24, 40.38], [-5.75, -8.0, 40.24], [0.45, -4.05, 40.25], [1.34, -13.86, 39.5], [3.57, -6.03, 39.31], [3.58, -9.94, 39.18], [1.04, -2.11, 39.16], [4.14, -6.03, 37.13], [0.48, -13.86, 37.11], [0.47, -2.11, 36.99], [4.44, -9.94, 36.8], [3.55, -7.96, 36.05], [-2.65, -4.09, 36.05], [-4.92, -8.15, 35.92], [1.28, -3.91, 35.92], [4.36, -7.82, 33.91], [-1.82, -4.23, 33.89], [-5.77, -8.0, 33.8], [0.45, -4.02, 33.79], [1.33, -13.84, 33.11], [3.53, -6.02, 32.88], [3.51, -9.93, 32.76], [1.01, -2.08, 32.72], [4.13, -6.1, 30.7], [0.44, -13.94, 30.8], [0.45, -2.15, 30.56], [4.41, -10.08, 30.32], [3.41, -8.13, 30.15], [-2.84, -4.17, 29.88], [-5.04, -8.15, 29.46], [1.34, -3.97, 29.64], [-1.87, -7.82, 53.36], [-1.87, -12.07, 53.36], [0.21, -7.96, 52.62], [0.2, -11.93, 52.61], [1.32, -6.03, 52.51], [-2.64, -6.03, 52.28], [-2.57, -9.94, 52.14], [1.06, -9.94, 52.06], [-2.09, -6.02, 50.08], [0.46, -6.03, 50.07], [0.44, -9.94, 49.89], [-1.78, -9.94, 49.71], [-2.64, -7.95, 48.99], [-2.64, -11.93, 48.99], [1.28, -8.15, 48.86], [1.28, -11.73, 48.86], [-1.82, -7.82, 46.85], [-1.82, -12.07, 46.85], [0.45, -8.0, 46.72], [0.45, -11.88, 46.72], [1.34, -6.03, 45.97], [-2.63, -6.03, 45.78], [-2.62, -9.94, 45.66], [1.04, -9.94, 45.63], [-2.06, -6.03, 43.61], [0.48, -6.03, 43.58], [0.47, -9.94, 43.46], [-1.76, -9.94, 43.27], [-2.65, -7.96, 42.52], [-2.65, -11.92, 42.52], [1.28, -8.15, 42.39], [1.28, -11.73, 42.39], [-1.82, -7.82, 40.38], [-1.82, -12.07, 40.38], [0.45, -8.0, 40.24], [0.45, -11.88, 40.25], [1.34, -6.03, 39.5], [-2.63, -6.03, 39.31], [-2.62, -9.94, 39.18], [1.04, -9.94, 39.16], [-2.06, -6.03, 37.13], [0.48, -6.03, 37.11], [0.47, -9.94, 36.99], [-1.76, -9.94, 36.8], [-2.65, -7.96, 36.05], [-2.65, -11.92, 36.05], [1.28, -8.15, 35.92], [1.28, -11.73, 35.92], [-1.85, -7.86, 33.88], [-1.84, -12.03, 33.88], [0.42, -8.0, 33.8], [0.43, -11.86, 33.8], [1.3, -6.03, 33.08], [-2.65, -6.04, 32.87], [-2.64, -9.96, 32.62], [0.96, -9.93, 32.69], [-2.08, -6.14, 30.65], [0.46, -6.07, 30.71], [0.4, -9.96, 30.52], [-1.82, -10.07, 30.14], [-2.89, -8.14, 30.05], [-2.59, -12.13, 29.35], [1.29, -8.16, 29.52], [1.17, -11.81, 29.55]], "relaxed_positions_A": [[-2.07, -5.39, 7.12], [-0.0, -4.12, 7.24], [4.12, -9.84, 7.56], [-2.08, -7.73, 7.69], [-0.01, -6.6, 8.59], [0.0, -3.77, 9.74], [4.13, -10.34, 10.47], [-0.0, -0.36, 10.71], [-0.0, -6.04, 11.0], [-2.07, -4.8, 11.66], [4.13, -9.93, 12.95], [0.0, -0.87, 13.66], [0.0, -6.55, 13.9], [-2.07, -4.4, 14.13], [0.0, -3.17, 14.84], [0.0, -0.46, 16.14], [0.0, -7.06, 16.84], [-2.07, -4.91, 17.08], [0.0, -2.76, 17.32], [4.13, -9.36, 18.03], [0.0, -6.65, 19.32], [-2.07, -5.42, 20.03], [0.0, -3.27, 20.26], [4.13, -8.95, 20.5], [-2.07, -7.72, 21.21], [-2.07, -5.02, 22.5], [-0.01, -3.78, 23.17], [4.13, -9.45, 23.47], [-2.06, -7.32, 23.66], [-0.01, -6.07, 24.39], [0.0, -3.23, 25.59], [4.13, -9.93, 26.5], [-2.05, -7.82, 26.57], [-0.01, -5.7, 26.87], [-2.05, -4.43, 27.12], [2.06, -5.39, 7.12], [-2.07, -11.95, 7.24], [-4.14, -9.84, 7.56], [2.06, -7.73, 7.69], [4.13, -6.6, 8.59], [-2.07, -11.6, 9.74], [-4.14, -10.34, 10.47], [-2.07, -8.19, 10.71], [4.13, -6.04, 11.0], [2.07, -4.8, 11.66], [-4.13, -9.93, 12.95], [-2.07, -8.7, 13.66], [4.13, -6.55, 13.9], [2.07, -4.4, 14.13], [-2.07, -11.0, 14.84], [-2.07, -8.29, 16.14], [4.13, -7.06, 16.84], [2.07, -4.91, 17.08], [-2.07, -10.59, 17.32], [-4.13, -9.36, 18.03], [4.13, -6.65, 19.32], [2.07, -5.42, 20.03], [-2.07, -11.1, 20.26], [-4.13, -8.95, 20.5], [2.07, -7.72, 21.21], [2.07, -5.02, 22.5], [-2.07, -11.63, 23.18], [-4.15, -9.46, 23.43], [2.09, -7.29, 23.73], [4.13, -6.01, 24.48], [-2.06, -11.1, 25.59], [-4.1, -9.9, 26.34], [2.03, -7.84, 26.69], [4.15, -5.63, 27.17], [1.98, -4.32, 27.22], [-0.0, -13.22, 7.12], [2.06, -11.95, 7.24], [-0.01, -9.84, 7.56], [-0.01, -15.56, 7.69], [-4.14, -6.6, 8.59], [2.07, -11.6, 9.74], [-0.0, -10.34, 10.47], [2.06, -8.19, 10.71], [-4.14, -6.04, 11.0], [0.0, -12.63, 11.66], [0.0, -9.93, 12.95], [2.07, -8.7, 13.66], [-4.13, -6.55, 13.9], [0.0, -12.23, 14.13], [2.07, -11.0, 14.84], [2.07, -8.29, 16.14], [-4.13, -7.06, 16.84], [0.0, -12.74, 17.08], [2.07, -10.59, 17.32], [0.0, -9.36, 18.03], [-4.13, -6.65, 19.32], [0.0, -13.25, 20.03], [2.07, -11.1, 20.26], [0.0, -8.95, 20.5], [0.0, -15.55, 21.21], [0.0, -12.85, 22.5], [2.07, -11.62, 23.18], [0.01, -9.46, 23.44], [-0.03, -15.11, 23.74], [-4.12, -6.08, 24.38], [2.06, -11.08, 25.6], [-0.02, -9.93, 26.39], [-6.16, -7.83, 26.73], [-4.1, -5.71, 26.86], [0.07, -12.18, 27.3], [4.3, -7.83, 53.39], [-1.91, -4.24, 53.39], [-6.02, -7.96, 52.65], [0.17, -4.11, 52.65], [1.28, -13.87, 52.55], [3.53, -6.04, 52.32], [3.6, -9.95, 52.18], [1.03, -2.12, 52.09], [4.08, -6.03, 50.11], [0.43, -13.87, 50.1], [0.41, -2.12, 49.93], [4.39, -9.95, 49.75], [3.52, -7.96, 49.03], [-2.67, -4.1, 49.03], [-4.95, -8.16, 48.89], [1.25, -3.91, 48.89], [4.35, -7.83, 46.89], [-1.85, -4.24, 46.88], [-5.78, -8.01, 46.75], [0.42, -4.06, 46.75], [1.31, -13.86, 46.0], [3.54, -6.04, 45.81], [3.55, -9.95, 45.69], [1.01, -2.12, 45.67], [4.11, -6.04, 43.64], [0.45, -13.86, 43.62], [0.44, -2.12, 43.5], [4.41, -9.95, 43.3], [3.52, -7.97, 42.56], [-2.68, -4.1, 42.56], [-4.95, -8.16, 42.42], [1.25, -3.91, 42.42], [4.35, -7.83, 40.41], [-1.85, -4.24, 40.41], [-5.78, -8.01, 40.28], [0.42, -4.06, 40.28], [1.31, -13.86, 39.53], [3.54, -6.04, 39.34], [3.55, -9.95, 39.22], [1.01, -2.12, 39.2], [4.11, -6.04, 37.17], [0.45, -13.86, 37.15], [0.44, -2.12, 37.03], [4.41, -9.95, 36.83], [3.52, -7.97, 36.09], [-2.68, -4.1, 36.09], [-4.95, -8.16, 35.95], [1.25, -3.91, 35.95], [4.34, -7.84, 33.95], [-1.85, -4.25, 33.92], [-5.8, -7.98, 33.82], [0.42, -4.05, 33.81], [1.31, -13.85, 33.11], [3.51, -6.04, 32.89], [3.5, -9.95, 32.76], [1.01, -2.08, 32.78], [4.12, -6.07, 30.72], [0.44, -13.9, 30.75], [0.46, -2.14, 30.6], [4.42, -10.07, 30.36], [3.45, -8.12, 30.14], [-2.8, -4.16, 29.84], [-5.03, -8.15, 29.49], [1.37, -3.93, 29.68], [-1.9, -7.83, 53.39], [-1.91, -12.07, 53.39], [0.18, -7.96, 52.65], [0.17, -11.94, 52.65], [1.28, -6.04, 52.55], [-2.67, -6.04, 52.32], [-2.6, -9.95, 52.18], [1.03, -9.95, 52.09], [-2.12, -6.03, 50.11], [0.43, -6.04, 50.1], [0.41, -9.95, 49.93], [-1.81, -9.95, 49.75], [-2.68, -7.96, 49.03], [-2.67, -11.93, 49.03], [1.25, -8.16, 48.89], [1.25, -11.74, 48.89], [-1.85, -7.83, 46.89], [-1.85, -12.07, 46.88], [0.42, -8.01, 46.75], [0.42, -11.89, 46.75], [1.31, -6.04, 46.0], [-2.66, -6.04, 45.81], [-2.65, -9.95, 45.69], [1.01, -9.95, 45.67], [-2.09, -6.04, 43.64], [0.45, -6.04, 43.62], [0.44, -9.95, 43.5], [-1.79, -9.95, 43.3], [-2.68, -7.97, 42.56], [-2.68, -11.93, 42.56], [1.25, -8.16, 42.42], [1.25, -11.74, 42.42], [-1.85, -7.83, 40.41], [-1.85, -12.07, 40.41], [0.42, -8.01, 40.28], [0.42, -11.89, 40.28], [1.31, -6.04, 39.53], [-2.66, -6.04, 39.34], [-2.65, -9.95, 39.22], [1.01, -9.95, 39.2], [-2.09, -6.04, 37.17], [0.45, -6.04, 37.15], [0.44, -9.95, 37.03], [-1.79, -9.95, 36.83], [-2.68, -7.97, 36.09], [-2.68, -11.93, 36.09], [1.25, -8.16, 35.95], [1.25, -11.74, 35.95], [-1.87, -7.87, 33.92], [-1.87, -12.05, 33.92], [0.4, -7.98, 33.82], [0.41, -11.87, 33.81], [1.28, -6.03, 33.07], [-2.67, -6.06, 32.88], [-2.65, -9.99, 32.62], [0.95, -9.93, 32.73], [-2.08, -6.13, 30.67], [0.46, -6.05, 30.65], [0.43, -9.95, 30.54], [-1.8, -10.08, 30.18], [-2.87, -8.15, 30.08], [-2.56, -12.14, 29.25], [1.31, -8.16, 29.53], [1.2, -11.79, 29.54]], "largest_force_eV_per_A": 0.018}, "notes_on_the_results": {"warnings": ["In r²SCAN's narrower gaps the two crystals' bands overlap, so charge that passes between them may make the offsets too small."]}, "run_times": ["structure search with the learned potential PET-MAD and D3 (233 atoms): 679 s on 16 vCPUs (AMD EPYC).", "r²SCAN+rVV10 potentials and edges of a bulk crystal in our DFT code, 2 runs (5 to 16 atoms): 8 to 12 s each on 16 vCPUs (AMD EPYC, Intel Xeon).", "HSE06 band edges of a bulk crystal in our DFT code, 2 runs (5 to 16 atoms): 12 to 14 s each on 16 vCPUs (AMD EPYC, Intel Xeon).", "r²SCAN+rVV10 relaxation of a slab in our DFT code, 3 runs (105 to 233 atoms): 105 to 1,547 s each on 16 vCPUs (Intel Xeon).", "r²SCAN+rVV10 single point of a slab in our DFT code, 3 runs (105 to 233 atoms): 88 to 1,064 s each on 16 vCPUs (AMD EPYC, Intel Xeon)."]}